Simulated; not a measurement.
{"material": "I4/mmm Pt₂Si(101) on P6₃/mmc MnTe(0001)", "family": "metals on semiconductors and insulators", "design": {"substrate": "MnTe", "film": "Pt2Si", "fit": 1}, "method": "One abrupt interface between two stoichiometric slabs in vacuum, at 0 K, with the film strained to the substrate. Indices are on the axes of each space group's standard setting. Each crystal was relaxed beforehand in r²SCAN+rVV10 in VASP. The learned potential PET-MAD ranked its faces and endings, and with D3 chose the arrangement, and but for magnetic metals and some other magnets set the film's thinning and inner displacements and each slab's far face, which DFT holds as they are. r²SCAN+rVV10 in our DFT code (PAW, 480 eV, dipole correction) relaxed up to 6 Å on each side of the interface, and the same atoms of each slab alone, for up to three pairs of endings. The values are those of the pair with the highest work of separation less the cost of its two cuts, which is the potential's less what the bare slabs gain in DFT. Band edges are those of the unstrained bulk crystals in HSE06, plus any spin–orbit shift from r²SCAN in VASP, lined up by the atoms' potentials in each slab's middle, and followed to the interface along any field there.", "check_against_measurements": {"summary": "The barriers were compared with published measurements on 249 pairs, whatever face was measured and with a pair's two barriers related by its measured gap, and were 0.45 eV off for electrons and 0.53 for holes (root mean square), with the largest misses on wide gaps. Their differences between two substrates under one metal beat predicting none, though for electrons only narrowly without the gaps of over 5 eV, but those between two metals on one substrate didn't: they were 0.44 eV off against 0.38, though 70% of those measured at 0.2 eV or more had the right sign. The works were compared with those of 62 pairs, mostly from liquid drops on ceramics or glass and then raised by 28% (the median by which the solid metals' calculated surface energies exceed their liquids' measured surface tensions), and were 0.76 J/m² too high on average, most of all on nitrides, SiC and diamond, and their differences were worse than predicting none (1.04 against 0.54 J/m²). The dipole is unchecked. Where two metals' barriers were calculated to differ by 0.65 eV or more, the measured difference was typically a third of that, so a ranking of metals is the calculation's, and may not hold in real contacts. The 25 electron barriers that were calculated at 0.6 eV or less, with 1.5 eV or more for holes, were 0.5 eV too low on average. About a fifth of the library was added after this comparison: most of its magnets, ordered alloys and semimetals, every crystal of over 24 atoms, and those with Pr, Nd or a noble gas. Eleven electron barriers with those metals, seven of them Cr's, were then 0.77 eV off, or 0.43 without Cr on BN, which was 2.2 eV too low. Three more were stopped unfinished.", "properties": {"electron barrier": {"bar": "missed, with an error in a change of substrate of 0.63 eV, against a bar of 0.40 and 1.31 for predicting no change", "least_change_taken_as_resolved": "0.65 eV"}, "hole barrier": {"bar": "missed, with an error in a change of substrate of 0.80 eV, against a bar of 0.40 and 1.71 for predicting no change", "least_change_taken_as_resolved": "0.8 eV"}}, "failed": {"a barrier's change between two metals on one substrate": "an error of 0.44 eV, against a bar of 0.40 and 0.38 for predicting no change", "work of separation": "an error in a change of 1.04 J/m², against a bar of 0.45 and 0.54 for predicting no change"}}, "known_limit": "Against measurements of liquid metals on crystals with a gap, this method's works of separation did worse than predicting no change. They are those of ideal, clean faces, and can be many times the measured ones, above all on diamond, SiC and nitrides.", "warnings": ["HSE06 can miss a magnet's gap by over 1 eV. It makes those of iron(III)'s and chromium(III)'s oxides too wide, and those of manganese(II)'s compounds too narrow.", "Nothing tests how far the two crystals would react in time, or whether this interface could be grown. Other faces, endings or oxygen contents can give very different values."], "caution": "Some of these results are doubtful; see the notes after them.", "substrate": {"formula": "MnTe", "space_group": "P6_3/mmc", "lattice_lengths_A": [4.113, 4.113, 6.571], "face": "(0001)", "cells_in_the_ending": 2, "outer_planes_before_relaxing": "Te, Mn₂ at 1.6 Å", "on_the_relaxed_bare_face": "each element's outermost atom lies at a depth of 0.0 Å for Te and 1.5 Å for Mn", "space_group_note": "The group is that without the spins. The cell was relaxed in a magnetic order of lower symmetry.", "hse06_gap_eV": 1.07, "r2scan_rvv10_gap_without_spin_orbit_coupling_eV": 0.75, "spin_orbit_coupling_included": true, "bare_ionisation_energy_eV": 5.46, "bare_electron_affinity_eV": 4.4}, "film": {"formula": "Pt2Si", "space_group": "I4/mmm", "lattice_lengths_A": [3.938, 3.938, 5.954], "face": "(101)", "cells_in_the_ending": 1, "outer_planes_before_relaxing": "Pt, Si at 0.8 Å, Pt at 1.6 Å", "on_the_relaxed_bare_face": "each element's outermost atom lies at a depth of 0.0 Å for Pt and 0.4 Å for Si", "note": "The lattice lengths are the unstrained crystal's, and the bare levels the strained film's.", "bare_work_function_eV": 5.2}, "fit": "2 cells of Pt₂Si(101) on 2 of MnTe(0001), with [010] along [2-1-10], in 29.3 Å² and 52 atoms; the film is strained by +4.4% and −0.2% in the plane and −2.2% along its normal", "values": {"electron_barrier_eV": 0.98, "hole_barrier_eV": 0.08, "work_of_separation_J_per_m2": 1.13, "shortest_distance_across_A": 2.73, "interface_dipole_eV": -0.17}, "standard_errors": {}, "definitions": {"electron_barrier_eV": "The substrate's conduction edge less the Fermi level.", "hole_barrier_eV": "The Fermi level less the substrate's valence edge.", "work_of_separation_J_per_m2": "The energy to part the interface into two relaxed slabs, with the film still strained.", "shortest_distance_across_A": "The shortest distance between an atom of the substrate and one of the film.", "interface_dipole_eV": "How far joining raises the film's levels against the substrate's, from where a common vacuum level puts them."}, "search": ["the learned potential PET-MAD, with D3's dispersion, relaxed 32 placings, and has a work of separation of 1.09 J/m² for this one", "MnTe(0001) is made neutral by a partly filled outer plane, and ends, before relaxing and in 2 cells of its face, in Te, Mn₂ at 1.6 Å", "Pt₂Si ends, before relaxing and in one cell of its face, in Pt, Si at 0.8 Å, Pt at 1.6 Å", "the potential has no spin, and was given Mg in place of Mn"], "other_endings": [], "bonding": "shortest distance across 2.73 Å (Pt–Te, the film's atom first); contacts within 1.17 times their covalent radii and 0.7 Å of both atoms' shortest: Pt–Te 6.8 per nm² at 2.73–2.83 Å, Pt–Mn 17.1 per nm² at 2.74–2.95 Å, Si–Te 3.4 per nm² at 2.87 Å", "magnetism": ["bulk MnTe is antiferromagnetic, with 4.3 µB on Mn, which came lowest from 6 collinear starts in VASP's r²SCAN before it was relaxed, by 33 meV for each magnetic atom; longer and non-collinear orders weren't tried, and the real crystal's may differ", "in our DFT code's spheres, which differ from VASP's, its magnetic atoms nearest the interface have 4.3 µB on Mn, against 4.3 µB on Mn at the bare face; inside the slab they have 4.3 to 4.4 µB on Mn", "MnTe's cells are counted as magnetic ones, and its slab's moments needn't cancel", "MnTe's spin–orbit shifts are for one arbitrary direction of its spins", "with spins started as in the bulk, the joined cell has 9.4 µB, and its parts 10.0"], "moments_of_the_structures_atoms_bohr_magnetons": [-0.0, 4.37, 4.45, -0.02, 0.03, -4.35, -4.42, 0.0, -0.0, 4.36, 4.36, 0.0, 0.0, -4.35, -4.35, -0.0, -0.0, 4.34, 4.36, 0.02, -0.01, -4.35, -4.32, -0.0, 0.02, 4.29, 4.28, 0.0, 0.0, 0.0, 0.0, 0.0, 0.0, 0.0, 0.01, 0.0, 0.01, 0.01, -0.01, 0.06, 0.0, -0.0, 0.0, 0.0, 0.0, 0.0, -0.0, -0.0, 0.01, 0.02, -0.02, 0.07], "structure": {"cell_A": [[-2.056, 3.562, 0.0], [-6.169, -3.562, 0.0], [0.0, 0.0, 50.4]], "symbols": "Te Mn Mn Te Te Mn Mn Te Te Mn Mn Te Te Mn Mn Te Te Mn Mn Te Te Mn Mn Te Te Mn Mn Te Pt Si Pt Pt Si Pt Pt Si Pt Pt Si Pt Pt Si Pt Pt Si Pt Pt Si Pt Pt Si Pt", "substrate_atoms": 28, "positions_from_the_learned_potential_A": [[-4.4, -2.54, 7.47], [-5.95, -3.43, 9.47], [-4.53, -0.23, 9.02], [-2.03, -1.17, 10.67], [-6.17, -1.19, 11.19], [-0.09, -0.05, 12.74], [-4.02, 0.06, 12.61], [-2.06, 1.19, 14.42], [-4.11, -2.37, 14.42], [0.0, 0.0, 16.06], [-4.11, 0.0, 16.06], [-4.11, 2.37, 17.7], [-6.17, -1.19, 17.7], [0.0, 0.0, 19.34], [-4.11, 0.0, 19.34], [-2.06, 1.19, 20.99], [-4.11, -2.37, 20.99], [0.0, 0.0, 22.63], [-4.11, 0.0, 22.63], [-4.11, 2.37, 24.27], [-6.17, -1.19, 24.27], [-6.18, -3.52, 26.0], [-4.09, -0.01, 26.04], [-2.12, 1.12, 28.12], [-6.14, 1.17, 27.46], [-5.9, -3.38, 29.37], [-2.56, -0.16, 30.65], [-5.45, -0.59, 30.35], [-2.58, -0.25, 42.93], [-2.58, 2.12, 42.55], [-4.64, 0.93, 41.6], [-2.57, 2.13, 40.04], [-4.61, 0.95, 39.23], [-2.55, -0.24, 38.46], [-4.49, 1.02, 36.82], [-2.42, -0.16, 36.05], [-2.42, 2.21, 35.23], [-2.39, -0.13, 33.64], [-2.42, 2.28, 32.7], [-4.5, 1.1, 32.2], [-6.7, -0.25, 42.93], [-4.64, -1.44, 42.55], [-6.7, -2.63, 41.6], [-4.63, -1.43, 40.04], [-6.67, -2.61, 39.23], [-6.66, -0.24, 38.46], [-6.55, -2.54, 36.82], [-6.56, -0.17, 36.06], [-4.47, -1.34, 35.29], [-6.56, -0.15, 33.68], [-4.49, -1.36, 32.89], [-6.58, -2.49, 32.06]], "relaxed_positions_A": [[-4.4, -2.54, 7.47], [-5.95, -3.43, 9.47], [-4.53, -0.23, 9.02], [-2.03, -1.17, 10.67], [-6.17, -1.19, 11.19], [-0.09, -0.05, 12.74], [-4.02, 0.06, 12.61], [-2.06, 1.19, 14.42], [-4.11, -2.37, 14.42], [0.0, 0.0, 16.06], [-4.11, 0.0, 16.06], [-4.11, 2.37, 17.7], [-6.17, -1.19, 17.7], [0.0, 0.0, 19.34], [-4.11, 0.0, 19.34], [-2.06, 1.19, 20.99], [-4.11, -2.37, 20.99], [0.0, 0.0, 22.63], [-4.11, 0.0, 22.63], [-4.11, 2.37, 24.27], [-6.17, -1.19, 24.27], [-6.2, -3.51, 25.96], [-4.09, -0.0, 26.0], [-2.11, 1.09, 28.1], [-6.18, 1.16, 27.39], [-5.9, -3.39, 29.3], [-2.53, -0.1, 30.68], [-5.42, -0.59, 30.25], [-2.6, -0.25, 42.9], [-2.6, 2.12, 42.51], [-4.65, 0.93, 41.57], [-2.58, 2.13, 40.0], [-4.63, 0.95, 39.2], [-2.56, -0.24, 38.43], [-4.5, 1.02, 36.79], [-2.42, -0.16, 36.02], [-2.44, 2.21, 35.2], [-2.39, -0.13, 33.62], [-2.41, 2.27, 32.65], [-4.49, 1.11, 32.17], [-6.71, -0.25, 42.9], [-4.65, -1.44, 42.51], [-6.71, -2.63, 41.57], [-4.64, -1.44, 40.0], [-6.68, -2.62, 39.2], [-6.68, -0.24, 38.43], [-6.56, -2.54, 36.79], [-6.56, -0.17, 36.03], [-4.48, -1.34, 35.25], [-6.55, -0.15, 33.64], [-4.49, -1.35, 32.86], [-6.55, -2.51, 32.0]], "largest_force_eV_per_A": 0.051}, "notes_on_the_results": {"warnings": ["The slab of MnTe carries a field, by which its levels are put 0.22 eV higher at the interface than in its middle. The values are less sure for that.", "MnTe's bare levels, and so the dipole, are those of its partly filled plane, and may be far from a real surface's. So may the line-up, where the crystals hardly bond.", "The joined cell has rearranged, moving an atom of Mn in MnTe by 2.2 Å, and another search could end elsewhere."]}, "run_times": ["structure search with the learned potential PET-MAD and D3 (52 atoms): 157 s on 16 vCPUs (AMD EPYC).", "r²SCAN+rVV10 potentials and edges of a bulk crystal in our DFT code (4 atoms): 6 s on 16 vCPUs (AMD EPYC).", "HSE06 band edges of a bulk crystal in our DFT code (4 atoms): 14 s on 16 vCPUs (AMD EPYC).", "r²SCAN+rVV10 relaxation of a slab in our DFT code, 3 runs (24 to 52 atoms): 18 to 246 s each on 16 vCPUs (AMD EPYC, Intel Xeon).", "r²SCAN+rVV10 single point of a slab in our DFT code, 3 runs (24 to 52 atoms): 33 to 304 s each on 16 vCPUs (AMD EPYC)."]}